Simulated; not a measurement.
{"title": "Ordered monolayers of R–SH (R = phenyl) on bare tetragonal SrTiO₃(001), SrO-ended", "method": "Plane-wave PAW DFT in VASP 6.6.1, at 0 K with no vibrations. rev-vdW-DF2 relaxed the structures, and r²SCAN+rVV10, optB88-vdW and BEEF-vdW are single points on those. The three vdW-DFs use VASP's recommended PAW datasets at 500 eV, and r²SCAN+rVV10 harder ones at 600 eV. The single points have real-space projectors, a dipole correction and on a metal a finer mesh of k-points than the relaxations. Smearing is Gaussian, of 0.15 eV on a metal and otherwise 0.03, and energies are extrapolated to none. At each density, rigid molecules with extended chains were packed from random starts, the learned potential PET-MAD-S with D3 relaxed and varied the best of those, and DFT relaxed the lowest few. The free molecule is the lowest of up to four conformers, with its chain extended. A second search on the potential began from the lowest arrangements of the heads and their protons that it had found with ethyl tails.", "known_errors": "This kind of calculation missed our marks against measured monolayers, each of which was compared at its measured density, or else at the one with the lowest energy per molecule. For 33 layers the change of work function was off by 0.5 to 0.6 eV (69 to 87%, by the functional), mostly too negative, which is about as poor as guessing one value. Only 8 of those were measured from a clean face, and there rev-vdW-DF2 was off by 0.4 eV (56%). The tilts of 22 were off by 23° (109%), mostly too large. The thicknesses of 13 were off by 18%, and the densities of 18 by 19%, both mostly too small. The energies are unchecked. A second, harder search of 55 random layers found a packing over 0.1 eV lower for 3 of them, by up to 0.3 eV (16%). It moved their changes of work function, which depend strongly on the packing, by about 0.14 eV (12%) on average, and by up to 1.6 eV. Finer k-points moved 16 layers' energies by at most 0.02 eV (0.3% on average). The layer is a perfect crystal with at most three molecules in its cell, on a flat face. So small a cell can space the heads unevenly, which overstates a layer's crowding. A real layer has disordered chains, domains and pinholes, and may rebuild the face, as thiolates do on Cu, Ag and Au by binding adatoms. The search started from the stated form of the head, with acidic protons free to move, so another form may be lower. No barrier to forming the layer, or to its falling apart, was calculated. The energies leave out the entropy that a gas loses on binding, and any solvent, so they don't by themselves say which density forms. ", "face": {"name": "bare tetragonal SrTiO₃(001), SrO-ended", "made": "The slab was cut from the bulk crystal, with 5 planes, of which the lowest 2 are held. Its back is bare and relaxed. It keeps the lattice constants of r²SCAN+rVV10, and was relaxed again in each layer's own cell.", "caveat": "This slab is the plain cut of the crystal's low-temperature form, and leaves out any reconstruction of the real face.", "known_error": "This slab is thin: with four more planes, one layer's change of work function grew by 0.29 eV (12%), and the energy moved by at most 0.05 eV (4%). "}, "molecule": {"formula": "C₆H₆S", "smiles": "Sc1ccccc1", "R": "phenyl"}, "equation": "R–SH → RS* + H*", "notation": "* marks what is on the face, and a negative energy is downhill from the clean face and the gas. The H* is on one of the face's anions. A tilt is from the face's normal, and the thickness runs from the clean face's highest atom to each molecule's highest, both other than H, and is averaged over the cell's molecules. The change of work function is that of the vacuum level over the face, against that under the slab. It leaves out band bending.", "layers": [{"molecules_per_nm²": 4.95, "area_per_molecule_Å²": 20.2, "molecules_in_the_cell": 3, "k_points": "3×2", "energy_of_the_equation_per_molecule_eV": {"rev-vdW-DF2": -1.46, "r²SCAN+rVV10": -1.64, "optB88-vdW": -1.66, "BEEF-vdW": -1.11}, "energy_per_area_in_rev-vdW-DF2_eV_per_nm²": -7.2, "change_of_work_function_eV": {"rev-vdW-DF2": 2.26, "r²SCAN+rVV10": 2.42, "optB88-vdW": 2.3, "BEEF-vdW": 2.4}, "tilt_of_each_tail_degrees": [15, 47, 17], "thickness_Å": 6.5, "each_molecule's_bonds_to_the_face_Å": ["S–Sr 3.00, S–Sr 3.08", "S–Sr 2.98, S–Sr 3.04", "S–Sr 3.11, S–Sr 3.38"], "packings_relaxed_with_the_potential": 374, "DFT's_other_packings_above_it_eV_per_molecule": [0.1, 0.13], "notes_on_the_results": {"doubts": ["Protons moved as it relaxed. In each cell the molecules have given 2 to the face, where by the equation they give 3. The values are of the relaxed structure."]}}, {"molecules_per_nm²": 3.3, "area_per_molecule_Å²": 30.3, "molecules_in_the_cell": 1, "k_points": "3×3", "energy_of_the_equation_per_molecule_eV": {"rev-vdW-DF2": -1.7, "r²SCAN+rVV10": -1.9, "optB88-vdW": -1.89, "BEEF-vdW": -1.49}, "energy_per_area_in_rev-vdW-DF2_eV_per_nm²": -5.6, "change_of_work_function_eV": {"rev-vdW-DF2": 2.92, "r²SCAN+rVV10": 3.11, "optB88-vdW": 2.95, "BEEF-vdW": 3.05}, "tilt_of_each_tail_degrees": [45], "thickness_Å": 5.4, "each_molecule's_bonds_to_the_face_Å": ["S–Sr 3.00, S–Sr 3.01"], "packings_relaxed_with_the_potential": 151, "DFT's_other_packings_above_it_eV_per_molecule": [0.07, 0.17]}, {"molecules_per_nm²": 2.2, "area_per_molecule_Å²": 45.4, "molecules_in_the_cell": 2, "k_points": "2×2", "energy_of_the_equation_per_molecule_eV": {"rev-vdW-DF2": -2.11, "r²SCAN+rVV10": -2.36, "optB88-vdW": -2.32, "BEEF-vdW": -1.86}, "energy_per_area_in_rev-vdW-DF2_eV_per_nm²": -4.6, "change_of_work_function_eV": {"rev-vdW-DF2": 2.3, "r²SCAN+rVV10": 2.46, "optB88-vdW": 2.32, "BEEF-vdW": 2.37}, "tilt_of_each_tail_degrees": [84, 77], "thickness_Å": 3.3, "each_molecule's_bonds_to_the_face_Å": ["S–Sr 3.06, C–Sr 3.12, S–Sr 3.16, C–Sr 3.19", "C–Sr 3.08, C–Sr 3.08, S–Sr 3.17, S–Sr 3.31"], "packings_relaxed_with_the_potential": 324, "DFT's_other_packings_above_it_eV_per_molecule": [0.01, 0.03, 0.08, 0.08]}], "between_the_densities": {"molecules_per_nm²_with_the_lowest_energy_per_molecule": {"rev-vdW-DF2": 2.2, "r²SCAN+rVV10": 2.2, "optB88-vdW": 2.2, "BEEF-vdW": 2.2}, "one_density_is_within_0.05_eV_of_the_lowest_in_every_method": true, "energy_of_each_added_molecule_eV": {"from 2.20 to 3.30 per nm²": {"rev-vdW-DF2": -0.9, "r²SCAN+rVV10": -1.0, "optB88-vdW": -1.0, "BEEF-vdW": -0.8}, "from 3.30 to 4.95 per nm²": {"rev-vdW-DF2": -1.0, "r²SCAN+rVV10": -1.1, "optB88-vdW": -1.2, "BEEF-vdW": -0.4}}, "note": "An added molecule's energy is a small difference between two layers, which magnifies their errors several times."}, "structure_of_one_layer": {"molecules_per_nm²": 4.95, "cell_Å": [[5.502, 0.0, 0.0], [0.0, 11.005, 0.0], [0.0, 0.0, 36.0]], "atoms_Å": ["Sr 2.75 0.00 1.19 held", "Sr 5.50 2.75 1.19 held", "O 5.50 0.00 1.00 held", "O 2.75 2.75 1.00 held", "Ti 2.75 2.75 2.92 held", "Ti 5.50 0.00 2.92 held", "O 1.31 1.44 2.95 held", "O 4.19 4.06 2.96 held", "O 4.06 1.31 2.96 held", "O 1.44 4.19 2.95 held", "Sr 5.51 2.70 4.97", "Sr 2.76 -0.06 4.98", "O 2.80 2.89 4.99", "O -0.03 0.01 4.90", "Ti 5.52 -0.01 6.95", "Ti 2.75 2.75 6.88", "O 4.08 4.16 7.24", "O 1.43 1.37 6.79", "O 1.33 4.09 7.08", "O 4.16 1.44 6.91", "Sr 2.77 -0.09 8.86", "Sr 5.53 2.59 8.81", "O 5.65 0.07 8.79", "O 2.54 2.41 9.03", "Sr 2.75 5.50 1.19 held", "Sr 5.50 8.26 1.19 held", "O 5.50 5.50 1.00 held", "O 2.75 8.25 1.00 held", "Ti 2.75 8.26 2.92 held", "Ti 5.50 5.50 2.92 held", "O 1.31 6.94 2.95 held", "O 4.19 9.57 2.96 held", "O 4.06 6.82 2.96 held", "O 1.44 9.69 2.95 held", "Sr 5.48 8.30 4.99", "Sr 2.74 5.57 4.97", "O 2.77 8.24 4.91", "O -0.05 5.38 5.00", "Ti 5.48 5.51 6.89", "Ti 2.73 8.25 6.97", "O 4.09 9.67 6.93", "O 1.38 6.81 6.84", "O 1.34 9.59 6.83", "O 4.14 6.88 6.91", "Sr 2.70 5.68 8.88", "Sr 5.46 8.41 9.00", "O 5.62 5.83 9.03", "O 2.67 8.23 8.82", "S 4.16 4.05 11.05", "C 3.67 3.80 12.74", "C 2.44 4.31 13.20", "C 2.10 4.20 14.55", "C 2.97 3.58 15.45", "C 4.17 3.03 14.98", "C 4.52 3.14 13.64", "H 1.76 4.80 12.51", "H 1.16 4.62 14.90", "H 2.71 3.50 16.51", "H 4.85 2.52 15.66", "H 5.46 2.72 13.28", "S -1.52 9.72 11.30", "C -0.47 10.49 12.50", "C -0.75 10.38 13.87", "C 0.14 10.89 14.82", "C 1.32 11.52 14.42", "C 1.59 11.67 13.06", "C 0.70 11.16 12.11", "H -1.67 9.89 14.20", "H -0.09 10.77 15.88", "H 2.02 11.91 15.16", "H 2.50 12.17 12.74", "H 0.90 11.27 11.04", "S 1.49 7.41 11.52", "C 0.94 7.36 13.20", "C 1.77 7.85 14.22", "C 1.36 7.76 15.55", "C 0.13 7.18 15.87", "C -0.69 6.69 14.85", "C -0.30 6.80 13.51", "H 2.74 8.27 13.96", "H 2.02 8.15 16.33", "H -0.18 7.09 16.91", "H -1.64 6.22 15.09", "H -0.96 6.43 12.72", "H 2.92 2.89 9.81", "H 8.03 8.34 11.68", "H 5.37 5.42 9.89"]}, "run_times": ["rev-vdW-DF2 relaxation of a molecule in VASP, with the learned potential PET-MAD-S choosing the steps (13 atoms): 258 s on 32 vCPUs (AMD EPYC).", "single points of a molecule in VASP, in rev-vdW-DF2, optB88-vdW, BEEF-vdW (13 atoms): 193 s on 32 vCPUs (AMD EPYC).", "single points of a molecule in VASP, in r²SCAN+rVV10 (13 atoms): 223 s on 32 vCPUs (AMD EPYC).", "search over packings with the learned potential PET-MAD-S and D3, 12 runs (75 to 98 atoms): 507 to 1,296 s each on 32 vCPUs (AMD EPYC, Intel Xeon).", "rev-vdW-DF2 relaxation in VASP, with the learned potential PET-MAD-S choosing the steps, 10 runs (72 to 98 atoms): 645 to 2,305 s each on 32 vCPUs (AMD EPYC, Intel Xeon).", "rev-vdW-DF2 relaxation in VASP, with the learned potential PET-MAD-S choosing the steps, 7 runs (24 to 48 atoms): 347 to 1,372 s each on 16 vCPUs (AMD EPYC).", "single points in VASP, in rev-vdW-DF2, optB88-vdW, BEEF-vdW, 3 runs (72 to 98 atoms): 1,067 to 1,927 s each on 32 vCPUs (AMD EPYC).", "single points in VASP, in r²SCAN+rVV10, 6 runs (24 to 98 atoms): 366 to 2,441 s each on 32 vCPUs (AMD EPYC, Intel Xeon).", "single points in VASP, in rev-vdW-DF2, with spin, 2 runs (87 to 98 atoms): 604 to 1,165 s each on 32 vCPUs (AMD EPYC).", "single points in VASP, in rev-vdW-DF2, optB88-vdW, BEEF-vdW, 3 runs (24 to 48 atoms): 589 to 1,361 s each on 16 vCPUs (AMD EPYC).", "search over packings with the learned potential PET-MAD-S and D3, 6 runs (33 to 37 atoms): 131 to 181 s each on 16 vCPUs (AMD EPYC, Intel Xeon).", "single points in VASP, in rev-vdW-DF2, with spin (37 atoms): 360 s on 16 vCPUs (AMD EPYC)."]}